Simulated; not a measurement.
{"formula": "Li3RaAs2", "space_group": "C2/m", "property": "orbital make-up of the electronic states", "method": {"name": "r²SCAN, with Löwdin's projections of the states", "program": "our DFT code", "known_error": "In our tests on 61 crystals, our DFT code and VASP agreed within 0.05 eV on a centre and 1 point on a share nine times in ten, but another choice of orbitals often changes a share by 10 to 60% of itself, and typically moves a centre by 0.1 eV, or by 0.3 for an early metal's d and 0.7 for a metal's p."}, "notes": ["Our DFT code projects the states on free atoms' orbitals, made orthogonal by Löwdin's method, and our own script averages over energy, so counts and shares are approximate.", "A shell's centre is the mean energy of the middle 80% of its filled states, over all its element's atoms, and its marks are the means around their 10% and 90% points. Its count includes its share of the bonds, so a formally empty shell has one too.", "Energies are from the valence-band top, and states are counted down to −17 eV. A shell may have gaps between its marks, so its centre is a mean and needn't be a level. Weight in a distant band can pull a mark far out, and the centre too.", "The shares of the highest filled and the lowest empty state are means over any states that are degenerate with them. Those within 0.3 eV can differ, since a flatter band nearby can outweigh that state.", "The rest of the states lies in shells that aren't named, such as most elements' outer s, or in no orbital, as between the atoms. Most metals' empty p shells aren't projected on, so their neighbours' counts and shares take in part of that weight.", "The empty d shell of Ra is projected on for the shares, and not for the counts.", "The d shell of Ra is wide enough to take in part of the neighbours' states, so its weight in the filled states can be too high.", "The values leave out spin–orbit coupling.", "The remaining notes are on the crystal's structure and ground state.", "Nearly all the compounds of Ra from which the hull is built are copies of like elements' compounds, so a missing competing phase is likelier than usual."], "structure": {"cell": {"a": 16.122, "b": 4.53, "c": 8.011, "beta": 113.57}, "sites": [["Li", "4i", 0.0259, 0, 0.3467], ["Li", "4i", 0.3176, 0, 0.55], ["Li", "4i", 0.3993, 0, 0.3154], ["Ra", "4i", 0.1535, 0, 0.085], ["As", "4i", 0.1718, 0, 0.6486], ["As", "4i", 0.4822, 0, 0.8317]], "relaxed_in": "r²SCAN", "starting_structure": "a guess, made by putting other elements into another crystal's structure, with its cell estimated from like compounds, by learned potentials and a fit to DFT's volumes"}, "values": {"filled_shells": {"As 4s": {"electrons_per_atom": 1.7, "centre_eV": -9.74, "lower_mark_eV": -11.9, "upper_mark_eV": -8.5}, "As 4p": {"electrons_per_atom": 4.7, "centre_eV": -1.78, "lower_mark_eV": -3.4, "upper_mark_eV": -0.7}}, "shares_within_0.3_eV_of_the_valence_band_top_percent": {"As 4p": 89, "Ra 6d": 7, "the rest": 4}, "shares_within_0.3_eV_of_the_conduction_band_bottom_percent": {"As 4p": 45, "Ra 6d": 15, "As 4s": 5, "the rest": 35}, "shares_of_the_highest_filled_state_percent": {"As 4p": 92, "Ra 6d": 5, "the rest": 3}, "shares_of_the_lowest_empty_state_percent": {"As 4p": 43, "Ra 6d": 16, "As 4s": 4, "the rest": 37}}, "ground_state": {"method": "r²SCAN", "program": "our DFT code", "energy_above_hull_meV_per_atom": 10, "magnetic_order": "none"}, "notes_on_the_results": {"notes": ["The remaining notes are on the crystal's structure and ground state.", "At its size, the gap in r²SCAN is typically 20 to 40% too narrow, by our tests, and can be under half the real one."]}, "run_times": {"this_property": ["Our DFT code, r²SCAN single point with density of states, 2 runs (12 atoms, 196 k-points, 1,352-point k-mesh for the density of states): 70 to 78 s each on 16 vCPUs (Intel Xeon).", "Of these, the runs added for the analysis of the shells (methods run: r²SCAN) used 21 vCPU-minutes.", "Of these, the runs added for the analysis of the band edges (methods run: r²SCAN) used 19 vCPU-minutes.", "A calculation may also rest on runs that weren't added for it."]}}